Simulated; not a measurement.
{"material": "Pm-3m Ca₃BiN(110) on Pnma Sr₃SiO(100)", "family": "junctions of semiconductors and insulators", "design": {"substrate": "Sr3SiO", "film": "Ca3BiN", "fit": 1}, "method": "One abrupt interface between two stoichiometric slabs in vacuum, at 0 K, with the film strained to the substrate. Indices are on the axes of each space group's standard setting. Each crystal was relaxed beforehand in r²SCAN+rVV10 in VASP. The learned potential PET-MAD ranked its faces and endings, and with D3 chose the arrangement, and but for magnetic metals and some other magnets set the film's thinning and inner displacements and each slab's far face, which DFT holds as they are. r²SCAN+rVV10 in our DFT code (PAW, 480 eV, dipole correction) relaxed up to 6 Å on each side of the interface, and the same atoms of each slab alone, for up to three pairs of endings. The values are those of the pair with the highest work of separation less the cost of its two cuts, which is the potential's less what the bare slabs gain in DFT. Band edges are those of the unstrained bulk crystals in HSE06, plus any spin–orbit shift, lined up by the atoms' potentials in each slab's middle, and followed to the interface along any field there. The spin–orbit shifts of Ca₃BiN are HSE06's own, on that build. They're how far the whole zone's edges move, against the mean potential, when the coupling is turned on. The spin–orbit shifts of Sr₃SiO are from r²SCAN in VASP.", "check_against_measurements": {"summary": "The valence offsets were compared with published measurements on 103 pairs, whatever face was measured, and the conduction offsets on 40, many of them derived from measured gaps. They were 0.91 and 0.93 eV off (root mean square). Half of the valence offsets were within 0.38 eV, but 19 missed by over 1 eV, and the worst by 3.9 eV. Sorted afterwards, those with a face that is said to be made neutral by a partly filled plane, or with a warning of a field, did no better than predicting no change, and those with a gap of over 6 eV were about 1.2 eV off. The work and the dipole are unchecked. About a fifth of the library was added after this comparison: most of its magnets, ordered alloys and semimetals, every crystal of over 24 atoms, and those with Pr, Nd or a noble gas.", "properties": {"valence offset": {"bar": "missed, with a mean error in a change of 0.92 eV, against a bar of 0.35 and 1.76 for predicting no change", "least_change_taken_as_resolved": "0.95 eV"}, "conduction offset": {"bar": "missed, with a mean error in a change of 0.70 eV, against a bar of 0.35 and 1.42 for predicting no change", "least_change_taken_as_resolved": "0.95 eV"}}}, "warnings": ["Nothing tests how far the two crystals would react in time, or whether this interface could be grown. Other faces, endings or oxygen contents can give very different values."], "caution": "Some of these results are doubtful; see the notes after them.", "substrate": {"formula": "Sr3SiO", "space_group": "Pnma", "lattice_lengths_A": [7.107, 10.057, 7.12], "face": "(100)", "cells_in_the_ending": 1, "outer_planes_before_relaxing": "Sr₂, Sr₂Si₂O₂ at 1.6 Å", "on_the_relaxed_bare_face": "each element's outermost atom lies at a depth of 0.0 Å for Sr, 1.3 Å for O and 1.5 Å for Si", "hse06_gap_eV": 0.68, "r2scan_rvv10_gap_without_spin_orbit_coupling_eV": 0.47, "spin_orbit_coupling_included": true, "bare_ionisation_energy_eV": 2.04, "bare_electron_affinity_eV": 1.36}, "film": {"formula": "Ca3BiN", "space_group": "Pm-3m", "lattice_lengths_A": [4.877, 4.877, 4.877], "face": "(110)", "cells_in_the_ending": 1, "outer_planes_before_relaxing": "Ca, CaBiN at 1.7 Å (the cut goes through a plane of Ca₂, and leaves it partly filled, with Ca)", "on_the_relaxed_bare_face": "each element's outermost atom lies at a depth of 0.0 Å for Ca, 1.3 Å for Bi and 1.4 Å for N", "note": "The lattice lengths are the unstrained crystal's, and the bare levels the strained film's.", "hse06_gap_eV": 0.6, "r2scan_rvv10_gap_without_spin_orbit_coupling_eV": 0.7, "spin_orbit_coupling_included": true, "bare_ionisation_energy_eV": 2.01, "bare_electron_affinity_eV": 1.4}, "fit": "2 cells of Ca₃BiN(110) on 1 of Sr₃SiO(100), with [1-10] along [001], in 71.6 Å² and 140 atoms; the film is strained by +3.2% and +3.1% in the plane and −1.1% along its normal", "values": {"valence_offset_eV": 0.12, "conduction_offset_eV": 0.04, "work_of_separation_J_per_m2": 1.81, "shortest_distance_across_A": 2.45, "interface_dipole_eV": 0.09, "alignment": "between types I and II, as the two conduction edges are nearly level"}, "standard_errors": {}, "definitions": {"valence_offset_eV": "The film's valence edge less the substrate's.", "conduction_offset_eV": "The film's conduction edge less the substrate's.", "work_of_separation_J_per_m2": "The energy to part the interface into two relaxed slabs, with the film still strained.", "shortest_distance_across_A": "The shortest distance between an atom of the substrate and one of the film.", "interface_dipole_eV": "How far joining raises the film's levels against the substrate's, from where a common vacuum level puts them."}, "search": ["the learned potential PET-MAD, with D3's dispersion, relaxed 32 placings, and has a work of separation of 1.82 J/m² for this one", "Sr₃SiO ends, before relaxing and in one cell of its face, in Sr₂, Sr₂Si₂O₂ at 1.6 Å", "Ca₃BiN ends, before relaxing and in one cell of its face, in Ca, CaBiN at 1.7 Å (the cut goes through a plane of Ca₂, and leaves it partly filled, with Ca)"], "other_endings": [], "bonding": "shortest distance across 2.45 Å (Ca–O, the film's atom first); contacts within 1.17 times their covalent radii and 0.7 Å of both atoms' shortest: Ca–O 2.8 per nm² at 2.45 Å, N–Sr 2.8 per nm² at 2.54 Å, Ca–Si 1.4 per nm² at 3.36 Å, Bi–Sr 2.8 per nm² at 3.52 Å", "structure": {"cell_A": [[7.12, 0.0, 0.0], [0.0, 10.057, 0.0], [0.0, 0.0, 61.44]], "symbols": "Sr Sr Si Sr O O Sr Si Sr Sr Sr Sr Si Sr O O Sr Si Sr Sr Sr Sr Si Sr O O Sr Si Sr Sr Sr Sr Si Sr O O Sr Si Sr Sr Sr Sr Si Sr O O Sr Si Sr Sr Sr Sr Si Sr O O Sr Si Sr Sr Sr Sr Si Sr O O Sr Si Sr Sr Ca Ca Bi N Ca Ca Ca Bi N Ca Ca Ca Bi N Ca Ca Ca Bi N Ca Ca Ca Bi N Ca Ca Ca Bi N Ca Ca Ca Bi N Ca Ca Ca Bi N Ca Ca Ca Bi N Ca Ca Ca Bi N Ca Ca Ca Bi N Ca Ca Ca Bi N Ca Ca Ca Bi N Ca Ca Ca Bi N Ca", "substrate_atoms": 70, "positions_from_the_learned_potential_A": [[1.29, 0.06, 6.86], [1.29, 4.97, 6.86], [0.22, 7.54, 8.29], [3.93, 2.52, 7.93], [3.38, 0.05, 8.15], [3.38, 4.97, 8.15], [3.5, 7.54, 8.17], [0.12, 2.51, 8.4], [5.57, 9.89, 9.59], [5.58, 5.19, 9.59], [2.04, 0.25, 10.21], [2.04, 4.78, 10.21], [3.63, 7.54, 11.56], [6.74, 2.51, 11.69], [7.11, 0.01, 11.7], [7.11, 5.01, 11.7], [0.33, 7.54, 11.67], [3.57, 2.52, 11.86], [5.16, 9.77, 13.28], [5.16, 5.32, 13.28], [1.6, 0.29, 13.63], [1.6, 4.74, 13.63], [7.1, 7.54, 15.12], [3.96, 2.51, 15.19], [3.56, 0.0, 15.23], [3.56, 5.03, 15.23], [3.16, 7.54, 15.28], [0.02, 2.51, 15.35], [5.52, 9.77, 16.83], [5.52, 5.32, 16.83], [1.96, 0.29, 17.19], [1.96, 4.74, 17.19], [3.58, 7.54, 18.67], [6.72, 2.51, 18.74], [0.0, 0.0, 18.79], [0.0, 5.03, 18.79], [0.4, 7.54, 18.83], [3.54, 2.51, 18.9], [5.16, 9.77, 20.39], [5.16, 5.32, 20.39], [1.6, 0.29, 20.74], [1.6, 4.74, 20.74], [7.1, 7.54, 22.22], [3.96, 2.51, 22.3], [3.56, 0.0, 22.34], [3.56, 5.03, 22.34], [3.16, 7.54, 22.39], [0.02, 2.51, 22.46], [5.52, 9.77, 23.94], [5.52, 5.32, 23.94], [1.96, 0.29, 24.29], [1.96, 4.74, 24.29], [3.59, 7.55, 25.77], [6.73, 2.52, 25.84], [7.11, 0.0, 25.88], [7.11, 5.03, 25.88], [0.38, 7.55, 25.94], [3.54, 2.52, 25.99], [5.16, 9.79, 27.49], [5.15, 5.3, 27.48], [1.58, 0.27, 27.83], [1.59, 4.76, 27.82], [0.02, 7.55, 29.33], [3.86, 2.52, 29.35], [3.51, 0.0, 29.43], [3.51, 5.03, 29.43], [3.25, 7.55, 29.4], [0.06, 2.52, 29.52], [5.58, 9.94, 31.03], [5.58, 5.15, 31.03], [2.04, 0.01, 54.58], [0.04, 7.56, 53.21], [3.6, 7.56, 53.3], [0.32, 0.01, 53.21], [5.37, 0.01, 51.8], [1.85, 0.01, 51.41], [3.76, 7.55, 49.88], [0.1, 7.55, 49.85], [3.73, 0.01, 49.86], [1.95, 0.01, 48.19], [5.51, 0.01, 48.19], [0.17, 7.55, 46.49], [3.73, 7.55, 46.49], [0.17, 0.01, 46.49], [5.51, 0.01, 44.78], [1.95, 0.01, 44.78], [3.73, 7.55, 43.08], [0.17, 7.55, 43.08], [3.73, 0.01, 43.08], [1.95, 0.01, 41.37], [5.51, 0.01, 41.37], [0.17, 7.55, 39.67], [3.73, 7.55, 39.67], [0.17, 0.01, 39.67], [5.51, 0.01, 37.96], [1.95, 0.01, 37.96], [3.72, 7.56, 36.28], [0.16, 7.55, 36.26], [3.73, 0.0, 36.26], [1.94, 0.03, 34.6], [5.51, 10.03, 34.57], [0.26, 7.55, 32.83], [3.67, 7.55, 32.87], [0.2, 0.0, 32.9], [1.86, 0.16, 31.23], [2.04, 5.04, 54.58], [0.04, 2.53, 53.21], [3.6, 2.53, 53.3], [0.32, 5.04, 53.21], [5.37, 5.04, 51.8], [1.85, 5.04, 51.41], [3.76, 2.53, 49.88], [0.1, 2.53, 49.85], [3.73, 5.04, 49.86], [1.95, 5.04, 48.19], [5.51, 5.04, 48.19], [0.17, 2.52, 46.49], [3.73, 2.52, 46.49], [0.17, 5.04, 46.49], [5.51, 5.04, 44.78], [1.95, 5.04, 44.78], [3.73, 2.52, 43.08], [0.17, 2.52, 43.08], [3.73, 5.04, 43.08], [1.95, 5.04, 41.37], [5.51, 5.04, 41.37], [0.17, 2.52, 39.67], [3.73, 2.52, 39.67], [0.17, 5.04, 39.67], [5.51, 5.04, 37.96], [1.95, 5.04, 37.96], [3.74, 2.53, 36.28], [0.15, 2.52, 36.26], [3.73, 5.03, 36.26], [1.94, 5.02, 34.6], [5.51, 5.06, 34.57], [0.06, 2.52, 32.84], [3.68, 2.52, 32.88], [0.2, 5.04, 32.9], [1.86, 4.87, 31.23]], "relaxed_positions_A": [[1.29, 0.06, 6.86], [1.29, 4.97, 6.86], [0.22, 7.54, 8.29], [3.93, 2.52, 7.93], [3.38, 0.05, 8.15], [3.38, 4.97, 8.15], [3.5, 7.54, 8.17], [0.12, 2.51, 8.4], [5.57, 9.89, 9.59], [5.58, 5.19, 9.59], [2.04, 0.25, 10.21], [2.04, 4.78, 10.21], [3.63, 7.54, 11.56], [6.74, 2.51, 11.69], [7.11, 0.01, 11.7], [7.11, 5.01, 11.7], [0.33, 7.54, 11.67], [3.57, 2.52, 11.86], [5.16, 9.77, 13.28], [5.16, 5.32, 13.28], [1.6, 0.29, 13.63], [1.6, 4.74, 13.63], [7.1, 7.54, 15.12], [3.96, 2.51, 15.19], [3.56, 0.0, 15.23], [3.56, 5.03, 15.23], [3.16, 7.54, 15.28], [0.02, 2.51, 15.35], [5.52, 9.77, 16.83], [5.52, 5.32, 16.83], [1.96, 0.29, 17.19], [1.96, 4.74, 17.19], [3.58, 7.54, 18.67], [6.72, 2.51, 18.74], [0.0, 0.0, 18.79], [0.0, 5.03, 18.79], [0.4, 7.54, 18.83], [3.54, 2.51, 18.9], [5.16, 9.77, 20.39], [5.16, 5.32, 20.39], [1.6, 0.29, 20.74], [1.6, 4.74, 20.74], [7.1, 7.54, 22.22], [3.96, 2.51, 22.3], [3.56, 0.0, 22.34], [3.56, 5.03, 22.34], [3.16, 7.54, 22.39], [0.02, 2.51, 22.46], [5.52, 9.77, 23.94], [5.52, 5.32, 23.94], [1.96, 0.29, 24.29], [1.96, 4.74, 24.29], [3.59, 7.54, 25.81], [6.74, 2.52, 25.86], [7.11, -0.0, 25.88], [7.11, 5.04, 25.88], [0.37, 7.54, 25.92], [3.55, 2.52, 25.98], [5.18, 9.81, 27.51], [5.18, 5.28, 27.51], [1.61, 0.26, 27.8], [1.61, 4.78, 27.8], [0.03, 7.55, 29.37], [3.82, 2.52, 29.37], [3.51, 0.0, 29.44], [3.51, 5.03, 29.44], [3.28, 7.55, 29.39], [0.04, 2.52, 29.5], [5.57, 9.96, 31.06], [5.57, 5.14, 31.06], [2.04, 0.01, 54.61], [0.04, 7.55, 53.24], [3.6, 7.55, 53.32], [0.32, 0.01, 53.24], [5.37, 0.01, 51.82], [1.85, 0.01, 51.44], [3.75, 7.55, 49.91], [0.1, 7.55, 49.88], [3.73, 0.01, 49.89], [1.95, 0.01, 48.22], [5.51, 0.01, 48.22], [0.17, 7.55, 46.51], [3.73, 7.55, 46.51], [0.17, 0.01, 46.51], [5.51, 0.01, 44.81], [1.95, 0.01, 44.81], [3.73, 7.55, 43.1], [0.17, 7.55, 43.1], [3.73, 0.01, 43.1], [1.95, 0.01, 41.4], [5.51, 0.01, 41.4], [0.17, 7.55, 39.69], [3.73, 7.55, 39.69], [0.17, 0.01, 39.69], [5.51, 0.01, 37.99], [1.95, 0.01, 37.99], [3.72, 7.55, 36.29], [0.16, 7.55, 36.28], [3.73, 0.0, 36.29], [1.95, 0.02, 34.6], [5.51, 10.04, 34.58], [0.25, 7.55, 32.84], [3.68, 7.55, 32.88], [0.19, 0.01, 32.91], [1.83, 0.13, 31.22], [2.04, 5.04, 54.61], [0.04, 2.53, 53.24], [3.6, 2.53, 53.32], [0.32, 5.04, 53.24], [5.37, 5.04, 51.82], [1.85, 5.03, 51.44], [3.75, 2.52, 49.91], [0.1, 2.52, 49.88], [3.73, 5.03, 49.89], [1.95, 5.03, 48.22], [5.51, 5.03, 48.22], [0.17, 2.52, 46.51], [3.73, 2.52, 46.51], [0.17, 5.03, 46.51], [5.51, 5.03, 44.81], [1.95, 5.03, 44.81], [3.73, 2.52, 43.1], [0.17, 2.52, 43.1], [3.73, 5.03, 43.1], [1.95, 5.03, 41.4], [5.51, 5.03, 41.4], [0.17, 2.52, 39.69], [3.73, 2.52, 39.69], [0.17, 5.03, 39.69], [5.51, 5.03, 37.99], [1.95, 5.03, 37.99], [3.74, 2.52, 36.29], [0.16, 2.52, 36.29], [3.73, 5.04, 36.29], [1.95, 5.02, 34.6], [5.51, 5.06, 34.58], [0.08, 2.52, 32.85], [3.69, 2.52, 32.89], [0.2, 5.03, 32.91], [1.83, 4.9, 31.22]], "largest_force_eV_per_A": 0.036}, "notes_on_the_results": {"warnings": ["Ca₃BiN's bare levels, and so the dipole, are those of its partly filled plane, and may be far from a real surface's. So may the line-up, where the crystals hardly bond.", "The comparison with measurements had no search of the whole zone, and took every spin–orbit shift from r²SCAN, so it doesn't test how the edges of Ca₃BiN are found here."]}, "run_times": ["structure search with the learned potential PET-MAD and D3 (140 atoms): 267 s on 16 vCPUs (AMD EPYC).", "r²SCAN+rVV10 potentials and edges of a bulk crystal in our DFT code, 2 runs (5 to 20 atoms): 5 to 8 s each on 16 vCPUs (AMD EPYC).", "HSE06 band edges of a bulk crystal in our DFT code (20 atoms): 11 s on 60 vCPUs (AMD EPYC).", "HSE06 band edges of a bulk crystal in our DFT code (5 atoms): 7 s on 16 vCPUs (AMD EPYC).", "r²SCAN+rVV10 relaxation of a slab in our DFT code, 3 runs (70 to 140 atoms): 76 to 356 s each on 16 vCPUs (Intel Xeon).", "r²SCAN+rVV10 single point of a slab in our DFT code, 3 runs (70 to 140 atoms): 58 to 257 s each on 16 vCPUs (AMD EPYC, Intel Xeon).", "HSE06 band edges of Sr₃SiO, at listed points and over the zone, in our DFT code (20 atoms): 14 s on 16 vCPUs (Intel Xeon).", "HSE06 band edges of Ca₃BiN, at listed points and over the zone, in our DFT code (5 atoms): 8 s on 16 vCPUs (AMD EPYC).", "HSE06 band edges of Ca₃BiN over the zone, without and with spin–orbit coupling, each started from r²SCAN, in our DFT code (5 atoms): 58 s on 16 vCPUs (Intel Xeon)."]}